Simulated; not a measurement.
{"material": "Fm-3m LaS(100) on F-43m GaP(110)", "family": "metals on semiconductors and insulators", "design": {"substrate": "GaP", "film": "LaS", "fit": 1}, "method": "One abrupt interface between two stoichiometric slabs in vacuum, at 0 K, with the film strained to the substrate. Indices are on the axes of each space group's standard setting. Each crystal was relaxed beforehand in r²SCAN+rVV10 in VASP. The learned potential PET-MAD ranked its faces and endings, and with D3 chose the arrangement, and but for magnetic metals and some other magnets set the film's thinning and inner displacements and each slab's far face, which DFT holds as they are. r²SCAN+rVV10 in our DFT code (PAW, 480 eV, dipole correction) relaxed up to 6 Å on each side of the interface, and the same atoms of each slab alone, for up to three pairs of endings. The values are those of the pair with the highest work of separation less the cost of its two cuts, which is the potential's less what the bare slabs gain in DFT. Band edges are those of the unstrained bulk crystals in HSE06, plus any spin–orbit shift from r²SCAN in VASP, lined up by the atoms' potentials in each slab's middle, and followed to the interface along any field there.", "check_against_measurements": {"summary": "The barriers were compared with published measurements on 249 pairs, whatever face was measured and with a pair's two barriers related by its measured gap, and were 0.45 eV off for electrons and 0.53 for holes (root mean square), with the largest misses on wide gaps. Their differences between two substrates under one metal beat predicting none, though for electrons only narrowly without the gaps of over 5 eV, but those between two metals on one substrate didn't: they were 0.44 eV off against 0.38, though 70% of those measured at 0.2 eV or more had the right sign. The works were compared with those of 62 pairs, mostly from liquid drops on ceramics or glass and then raised by 28% (the median by which the solid metals' calculated surface energies exceed their liquids' measured surface tensions), and were 0.76 J/m² too high on average, most of all on nitrides, SiC and diamond, and their differences were worse than predicting none (1.04 against 0.54 J/m²). The dipole is unchecked. Where two metals' barriers were calculated to differ by 0.65 eV or more, the measured difference was typically a third of that, so a ranking of metals is the calculation's, and may not hold in real contacts. The 25 electron barriers that were calculated at 0.6 eV or less, with 1.5 eV or more for holes, were 0.5 eV too low on average. About a fifth of the library was added after this comparison: most of its magnets, ordered alloys and semimetals, every crystal of over 24 atoms, and those with Pr, Nd or a noble gas. Eleven electron barriers with those metals, seven of them Cr's, were then 0.77 eV off, or 0.43 without Cr on BN, which was 2.2 eV too low. Three more were stopped unfinished.", "properties": {"electron barrier": {"bar": "missed, with an error in a change of substrate of 0.63 eV, against a bar of 0.40 and 1.31 for predicting no change", "least_change_taken_as_resolved": "0.65 eV"}, "hole barrier": {"bar": "missed, with an error in a change of substrate of 0.80 eV, against a bar of 0.40 and 1.71 for predicting no change", "least_change_taken_as_resolved": "0.8 eV"}}, "failed": {"a barrier's change between two metals on one substrate": "an error of 0.44 eV, against a bar of 0.40 and 0.38 for predicting no change", "work of separation": "an error in a change of 1.04 J/m², against a bar of 0.45 and 0.54 for predicting no change"}}, "warnings": ["Nothing tests how far the two crystals would react in time, or whether this interface could be grown. Other faces, endings or oxygen contents can give very different values."], "caution": "Some of these results are doubtful; see the notes after them.", "substrate": {"formula": "GaP", "space_group": "F-43m", "lattice_lengths_A": [5.434, 5.434, 5.434], "face": "(110)", "cells_in_the_ending": 1, "outer_planes_before_relaxing": "GaP, GaP at 1.9 Å", "on_the_relaxed_bare_face": "each element's outermost atom lies at a depth of 0.0 Å for P and 0.6 Å for Ga", "hse06_gap_eV": 2.21, "r2scan_rvv10_gap_without_spin_orbit_coupling_eV": 1.79, "spin_orbit_coupling_included": true, "bare_ionisation_energy_eV": 5.75, "bare_electron_affinity_eV": 3.53}, "film": {"formula": "LaS", "space_group": "Fm-3m", "lattice_lengths_A": [5.866, 5.866, 5.866], "face": "(100)", "cells_in_the_ending": 1, "outer_planes_before_relaxing": "LaS, LaS at 2.9 Å", "on_the_relaxed_bare_face": "each element's outermost atom lies at a depth of 0.0 Å for S and 0.2 Å for La", "note": "The lattice lengths are the unstrained crystal's, and the bare levels the strained film's.", "bare_work_function_eV": 2.01}, "fit": "6 cells of LaS(100) on 5 of GaP(110), with [01-3] along [1-11], in 104.4 Å² and 148 atoms; the film is strained by +3.6% and −2.3% in the plane and +0.0% along its normal", "values": {"electron_barrier_eV": 1.7, "hole_barrier_eV": 0.51, "work_of_separation_J_per_m2": 1.14, "shortest_distance_across_A": 2.81, "interface_dipole_eV": -3.22}, "standard_errors": {}, "definitions": {"electron_barrier_eV": "The substrate's conduction edge less the Fermi level.", "hole_barrier_eV": "The Fermi level less the substrate's valence edge.", "work_of_separation_J_per_m2": "The energy to part the interface into two relaxed slabs, with the film still strained.", "shortest_distance_across_A": "The shortest distance between an atom of the substrate and one of the film.", "interface_dipole_eV": "How far joining raises the film's levels against the substrate's, from where a common vacuum level puts them."}, "search": ["the learned potential PET-MAD, with D3's dispersion, relaxed 32 placings, and has a work of separation of 1.08 J/m² for this one", "GaP ends, before relaxing and in one cell of its face, in GaP, GaP at 1.9 Å", "LaS ends, before relaxing and in one cell of its face, in LaS, LaS at 2.9 Å"], "other_endings": [], "bonding": "shortest distance across 2.81 Å (La–P, the film's atom first); contacts within 1.17 times their covalent radii and 0.7 Å of both atoms' shortest: La–P 6.7 per nm² at 2.81–3.36 Å, La–Ga 6.7 per nm² at 2.96–3.48 Å", "structure": {"cell_A": [[-7.685, 5.434, 0.0], [-3.843, -10.869, 0.0], [0.0, 0.0, 43.2]], "symbols": "Ga P Ga P Ga P Ga P Ga P Ga P Ga P Ga P Ga P Ga P Ga P Ga P Ga P Ga P Ga P Ga P Ga P Ga P Ga P Ga P Ga P Ga P Ga P Ga P Ga P Ga P Ga P Ga P Ga P Ga P Ga P Ga P Ga P Ga P Ga P Ga P Ga P Ga P Ga P Ga P Ga P Ga P Ga P Ga P Ga P Ga P Ga P Ga P Ga P Ga P La S La S La S La S La S La S La S La S La S La S La S La S La S La S La S La S La S La S La S La S La S La S La S La S", "substrate_atoms": 100, "positions_from_the_learned_potential_A": [[-5.77, -3.1, 7.5], [-7.69, -4.23, 6.9], [-7.69, -5.43, 8.94], [-5.77, -1.36, 9.03], [-5.76, -2.73, 10.96], [-7.69, -4.1, 10.92], [-7.69, -5.43, 12.86], [-5.76, -1.36, 12.86], [-5.76, -2.72, 14.78], [-7.69, -4.08, 14.78], [-7.69, -5.43, 16.7], [-5.76, -1.36, 16.7], [-5.76, -2.72, 18.62], [-7.69, -4.08, 18.62], [-7.68, -5.43, 20.54], [-5.76, -1.36, 20.55], [-5.75, -2.69, 22.5], [-7.69, -4.05, 22.43], [-7.71, -5.23, 24.45], [-5.79, -1.36, 24.53], [-5.77, 2.34, 7.5], [-7.69, 1.2, 6.9], [-7.69, 0.0, 8.94], [-9.61, -6.79, 9.03], [-5.76, 2.7, 10.96], [-7.69, 1.34, 10.92], [-7.69, 0.0, 12.86], [-5.76, 4.08, 12.86], [-5.76, 2.72, 14.78], [-7.69, 1.36, 14.78], [-7.69, 0.0, 16.7], [-5.76, 4.08, 16.7], [-5.76, 2.72, 18.62], [-7.69, 1.36, 18.62], [-7.68, -0.02, 20.5], [-5.75, 4.07, 20.55], [-5.68, 2.7, 22.47], [-7.67, 1.41, 22.37], [-7.7, -0.26, 23.92], [-9.51, -6.82, 24.36], [-1.93, -3.1, 7.5], [-3.85, -4.23, 6.9], [-3.84, -5.43, 8.94], [-1.92, -1.36, 9.03], [-1.92, -2.73, 10.96], [-3.84, -4.1, 10.92], [-3.84, -5.43, 12.86], [-1.92, -1.36, 12.86], [-1.92, -2.72, 14.78], [-3.84, -4.08, 14.78], [-3.84, -5.43, 16.7], [-1.92, -1.36, 16.7], [-1.92, -2.72, 18.62], [-3.84, -4.08, 18.62], [-3.87, -5.44, 20.54], [-1.91, -1.37, 20.54], [-1.98, -2.75, 22.44], [-3.9, -4.11, 22.46], [-4.02, -5.3, 24.51], [-1.9, -1.71, 24.5], [-5.77, -8.53, 7.5], [-3.85, 1.2, 6.9], [-3.84, 0.0, 8.94], [-5.77, -6.79, 9.03], [-5.76, -8.17, 10.96], [-3.84, 1.34, 10.92], [-3.84, 0.0, 12.86], [-5.76, -6.79, 12.86], [-5.76, -8.15, 14.78], [-3.84, 1.36, 14.78], [-3.84, 0.0, 16.7], [-5.76, -6.79, 16.7], [-5.76, -8.15, 18.62], [-3.84, 1.36, 18.62], [-3.82, -0.01, 20.52], [-5.77, -6.81, 20.56], [-5.77, -8.16, 22.5], [-3.79, 1.28, 22.46], [-3.6, 0.03, 24.45], [-5.77, -6.93, 24.51], [-9.61, -3.1, 7.5], [-3.85, -9.67, 6.9], [-3.84, -10.87, 8.94], [-9.61, -1.36, 9.03], [-9.61, -2.73, 10.96], [-3.84, -9.53, 10.92], [0.0, 0.0, 12.86], [-9.61, -1.36, 12.86], [-9.61, -2.72, 14.78], [-3.84, -9.51, 14.78], [0.0, 0.0, 16.7], [-9.61, -1.36, 16.7], [-9.61, -2.72, 18.62], [-3.84, -9.51, 18.62], [-7.68, 5.43, 20.56], [-9.63, -1.36, 20.54], [-9.64, -2.72, 22.48], [-3.86, -9.55, 22.53], [-7.7, 5.28, 24.39], [-9.7, -1.31, 24.42], [-3.74, 2.56, 36.05], [-4.7, -9.21, 36.3], [-4.7, -9.21, 33.27], [-3.74, 2.56, 33.26], [-3.76, 2.57, 30.37], [-4.73, -9.2, 30.24], [-4.89, -9.12, 26.74], [-3.85, 2.57, 27.53], [-5.66, -2.87, 36.05], [-2.78, -3.78, 36.3], [-2.78, -3.78, 33.27], [-5.66, -2.87, 33.26], [-5.64, -2.89, 30.4], [-2.76, -3.79, 30.21], [-2.72, -3.78, 26.89], [-5.5, -2.98, 27.59], [-7.58, 0.75, 36.05], [-4.7, -0.16, 36.3], [-4.7, -0.16, 33.27], [-7.58, 0.75, 33.26], [-7.6, 0.75, 30.33], [-4.73, -0.15, 30.26], [-4.78, -0.17, 27.17], [-7.62, 0.77, 27.34], [-1.82, -1.06, 36.05], [-6.62, 3.47, 36.3], [-6.62, 3.47, 33.27], [-1.82, -1.06, 33.26], [-1.83, -1.05, 30.41], [-6.65, 3.48, 30.22], [-6.81, 3.63, 26.93], [-1.91, -0.95, 27.64], [-9.5, -4.69, 36.05], [-6.62, -5.59, 36.3], [-6.62, -5.59, 33.27], [-9.51, -4.68, 33.26], [-9.53, -4.67, 30.34], [-6.62, -5.6, 30.25], [-6.43, -5.68, 27.09], [-9.61, -4.62, 27.52], [-3.74, -6.5, 36.05], [-8.54, -1.97, 36.3], [-8.54, -1.97, 33.27], [-3.74, -6.49, 33.26], [-3.7, -6.51, 30.36], [-8.5, -1.98, 30.21], [-8.29, -2.18, 26.78], [-3.61, -6.58, 27.56]], "relaxed_positions_A": [[-5.77, -3.1, 7.5], [-7.69, -4.23, 6.9], [-7.69, -5.43, 8.94], [-5.77, -1.36, 9.03], [-5.76, -2.73, 10.96], [-7.69, -4.1, 10.92], [-7.69, -5.43, 12.86], [-5.76, -1.36, 12.86], [-5.76, -2.72, 14.78], [-7.69, -4.08, 14.78], [-7.69, -5.43, 16.7], [-5.76, -1.36, 16.7], [-5.76, -2.72, 18.62], [-7.69, -4.08, 18.62], [-7.68, -5.42, 20.54], [-5.76, -1.36, 20.56], [-5.76, -2.66, 22.53], [-7.68, -4.03, 22.44], [-7.72, -5.2, 24.47], [-5.83, -1.33, 24.59], [-5.77, 2.34, 7.5], [-7.69, 1.2, 6.9], [-7.69, 0.0, 8.94], [-9.61, -6.79, 9.03], [-5.76, 2.7, 10.96], [-7.69, 1.34, 10.92], [-7.69, 0.0, 12.86], [-5.76, 4.08, 12.86], [-5.76, 2.72, 14.78], [-7.69, 1.36, 14.78], [-7.69, 0.0, 16.7], [-5.76, 4.08, 16.7], [-5.76, 2.72, 18.62], [-7.69, 1.36, 18.62], [-7.68, -0.04, 20.49], [-5.75, 4.07, 20.55], [-5.68, 2.71, 22.48], [-7.67, 1.42, 22.34], [-7.71, -0.22, 23.91], [-9.51, -6.83, 24.39], [-1.93, -3.1, 7.5], [-3.85, -4.23, 6.9], [-3.84, -5.43, 8.94], [-1.92, -1.36, 9.03], [-1.92, -2.73, 10.96], [-3.84, -4.1, 10.92], [-3.84, -5.43, 12.86], [-1.92, -1.36, 12.86], [-1.92, -2.72, 14.78], [-3.84, -4.08, 14.78], [-3.84, -5.43, 16.7], [-1.92, -1.36, 16.7], [-1.92, -2.72, 18.62], [-3.84, -4.08, 18.62], [-3.89, -5.43, 20.54], [-1.92, -1.38, 20.55], [-1.99, -2.78, 22.45], [-3.92, -4.11, 22.47], [-4.07, -5.29, 24.55], [-1.9, -1.79, 24.54], [-5.77, -8.53, 7.5], [-3.85, 1.2, 6.9], [-3.84, 0.0, 8.94], [-5.77, -6.79, 9.03], [-5.76, -8.17, 10.96], [-3.84, 1.34, 10.92], [-3.84, 0.0, 12.86], [-5.76, -6.79, 12.86], [-5.76, -8.15, 14.78], [-3.84, 1.36, 14.78], [-3.84, 0.0, 16.7], [-5.76, -6.79, 16.7], [-5.76, -8.15, 18.62], [-3.84, 1.36, 18.62], [-3.83, -0.02, 20.52], [-5.78, -6.81, 20.57], [-5.78, -8.15, 22.52], [-3.8, 1.28, 22.46], [-3.53, 0.07, 24.47], [-5.8, -6.95, 24.55], [-9.61, -3.1, 7.5], [-3.85, -9.67, 6.9], [-3.84, -10.87, 8.94], [-9.61, -1.36, 9.03], [-9.61, -2.73, 10.96], [-3.84, -9.53, 10.92], [0.0, 0.0, 12.86], [-9.61, -1.36, 12.86], [-9.61, -2.72, 14.78], [-3.84, -9.51, 14.78], [0.0, 0.0, 16.7], [-9.61, -1.36, 16.7], [-9.61, -2.72, 18.62], [-3.84, -9.51, 18.62], [-7.68, 5.43, 20.57], [-9.64, -1.36, 20.55], [-9.64, -2.72, 22.49], [-3.87, -9.55, 22.55], [-7.72, 5.26, 24.43], [-9.71, -1.29, 24.44], [-3.72, 2.57, 36.06], [-4.68, -9.2, 36.31], [-4.68, -9.2, 33.27], [-3.72, 2.57, 33.26], [-3.74, 2.57, 30.35], [-4.7, -9.19, 30.26], [-4.89, -9.08, 26.68], [-3.87, 2.6, 27.54], [-5.65, -2.86, 36.06], [-2.76, -3.77, 36.31], [-2.76, -3.77, 33.27], [-5.65, -2.86, 33.26], [-5.62, -2.88, 30.39], [-2.73, -3.77, 30.23], [-2.69, -3.75, 26.83], [-5.47, -2.97, 27.6], [-7.57, 0.76, 36.06], [-4.68, -0.15, 36.31], [-4.68, -0.15, 33.27], [-7.57, 0.76, 33.26], [-7.58, 0.76, 30.33], [-4.71, -0.14, 30.26], [-4.75, -0.16, 27.16], [-7.59, 0.76, 27.4], [-1.8, -1.05, 36.06], [-6.61, 3.48, 36.31], [-6.6, 3.48, 33.27], [-1.8, -1.05, 33.26], [-1.82, -1.03, 30.39], [-6.63, 3.48, 30.23], [-6.8, 3.65, 26.94], [-1.91, -0.91, 27.63], [-9.49, -4.68, 36.06], [-6.61, -5.58, 36.31], [-6.6, -5.58, 33.27], [-9.49, -4.67, 33.26], [-9.5, -4.66, 30.32], [-6.59, -5.6, 30.25], [-6.4, -5.67, 27.09], [-9.56, -4.61, 27.52], [-3.72, -6.49, 36.06], [-8.53, -1.96, 36.31], [-8.52, -1.96, 33.27], [-3.72, -6.49, 33.26], [-3.68, -6.5, 30.34], [-8.48, -1.97, 30.23], [-8.27, -2.16, 26.75], [-3.55, -6.55, 27.56]], "largest_force_eV_per_A": 0.031}, "notes_on_the_results": {"known_limit": "Against measurements of liquid metals on crystals with a gap, this method's works of separation did worse than predicting no change. They are those of ideal, clean faces, and can be many times the measured ones, above all on diamond, SiC and nitrides. Our DFT code often warns that a k-mesh, which is shifted off Γ, lacks the crystal's symmetry. For 107 bulk crystals with that warning, the HSE06 gaps were within 0.1 eV of VASP's. Its effect on the slabs is untested. "}, "run_times": ["structure search with the learned potential PET-MAD and D3 (148 atoms): 283 s on 16 vCPUs (AMD EPYC).", "r²SCAN+rVV10 potentials and edges of a bulk crystal in our DFT code (2 atoms): 3 s on 16 vCPUs (AMD EPYC).", "HSE06 band edges of a bulk crystal in our DFT code (2 atoms): 8 s on 16 vCPUs (Intel Xeon).", "r²SCAN+rVV10 relaxation of a slab in our DFT code, 3 runs (48 to 148 atoms): 44 to 263 s each on 16 vCPUs (AMD EPYC).", "r²SCAN+rVV10 single point of a slab in our DFT code (148 atoms): 214 s on 60 vCPUs (Intel Xeon).", "r²SCAN+rVV10 single point of a slab in our DFT code, 2 runs (48 to 100 atoms): 64 to 130 s each on 16 vCPUs (AMD EPYC, Intel Xeon)."]}